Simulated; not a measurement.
{"material": "amorphous Si₆₃Y₃₇ oxynitride with 11% N", "family": "silicate, aluminate and oxynitride glasses", "design": {"Al": 0, "Mg": 0, "Sr": 0, "La": 0, "Y": 37, "Sc": 0, "Ta": 0, "Ti": 0, "nitrogen": 11}, "nominal_atomic_percent": {"Si": 23.16, "Y": 13.6, "O": 56.28, "N": 6.96}, "method": "One small cell of this glass, which a learned potential quenched from the melt. r²SCAN in the DFT code relaxed the atoms without spin, in a cell whose volume the potential had set, and HSE06 was run on the result. A gap lies between a cell's highest filled and lowest empty levels at Γ, so tail and defect states count. The formation energy is from the elements' crystals and O₂ and N₂ molecules, with no correction. The quench is many orders of magnitude faster than any real melt's, and the glass has no hydrogen or pores, so a deposited film may be denser or lighter. This composition may crystallise, unmix or lose nitrogen when it is really melted.", "check_against_measurements": "None of these values has been checked against measurements.", "atoms_in_the_cell": {"N": 6, "O": 47, "Si": 19, "Y": 12}, "shows_crystalline_order": false, "formation_energy_ev_per_atom": -3.016, "r2scan_gap_ev": 4.225, "hse06_gap_ev": 5.176, "relaxation": {"converged": true, "steps": 7, "energy_change_ev": -0.142, "largest_force_left_ev_per_angstrom": 0.041}, "structure_from_the_learned_potential": {"cubic_cell_side_angstrom": 10.436, "positions_angstrom": {"N": [[8.039, 9.998, 10.35], [1.192, 8.624, 3.647], [0.431, 9.721, 6.228], [10.341, 5.084, 7.81], [5.655, 9.512, 4.02], [5.687, 2.642, 4.375]], "O": [[2.387, 7.336, 0.389], [9.494, 5.871, 5.212], [1.851, 7.729, 6.294], [0.358, 3.327, 2.178], [4.199, 7.441, 4.75], [9.642, 7.624, 7.11], [8.023, 0.87, 5.23], [7.842, 5.784, 7.291], [0.944, 8.368, 8.854], [6.098, 0.284, 8.518], [5.138, 6.293, 7.241], [9.315, 1.048, 1.827], [8.515, 10.116, 7.663], [8.216, 7.355, 0.332], [9.664, 2.531, 6.553], [10.269, 9.055, 1.258], [10.353, 1.66, 4.137], [6.305, 8.769, 1.554], [4.139, 2.056, 7.332], [3.912, 8.892, 9.054], [8.83, 8.359, 3.476], [7.992, 5.692, 2.333], [3.255, 1.728, 9.978], [2.181, 0.391, 8.168], [0.164, 0.447, 9.956], [6.302, 8.26, 9.223], [6.248, 5.663, 0.267], [3.121, 9.804, 5.211], [1.271, 4.69, 10.04], [3.778, 9.286, 1.855], [6.412, 5.289, 5.073], [1.496, 1.074, 1.812], [5.893, 3.588, 1.822], [8.356, 3.422, 4.413], [3.871, 4.822, 0.428], [4.923, 6.116, 2.48], [0.187, 6.755, 2.089], [1.682, 2.899, 8.129], [8.289, 1.843, 9.043], [8.787, 4.93, 10.213], [3.591, 2.871, 2.649], [6.889, 3.203, 6.609], [7.029, 7.626, 5.679], [1.972, 5.583, 3.992], [5.465, 0.989, 2.106], [5.174, 9.286, 6.695], [2.63, 5.41, 7.915]], "Si": [[7.83, 5.772, 0.728], [5.188, 4.967, 1.357], [1.355, 4.504, 8.422], [4.544, 8.979, 5.141], [0.212, 1.732, 2.516], [7.728, 0.362, 8.881], [2.966, 1.79, 8.371], [9.096, 2.08, 5.103], [9.452, 6.036, 6.782], [0.666, 8.381, 7.286], [5.128, 2.469, 2.798], [5.203, 9.841, 2.408], [9.541, 10.412, 0.631], [1.631, 9.125, 5.16], [6.807, 3.672, 5.035], [7.167, 8.596, 0.165], [6.516, 6.286, 6.43], [5.292, 9.273, 8.354], [10.277, 8.257, 2.734]], "Y": [[3.11, 5.885, 5.772], [6.69, 7.215, 3.469], [3.922, 6.544, 9.375], [0.28, 6.712, 10.275], [2.8, 7.19, 2.553], [8.411, 3.777, 8.268], [10.186, 5.046, 3.396], [2.277, 9.888, 10.38], [5.726, 1.277, 6.146], [8.602, 9.22, 5.595], [2.342, 3.121, 0.984], [0.092, 0.951, 7.818]]}}, "structure_relaxed_by_dft": {"cubic_cell_side_angstrom": 10.436, "positions_angstrom": {"N": [[8.057, 10.003, 10.352], [1.221, 8.631, 3.615], [0.426, 9.716, 6.202], [10.325, 5.079, 7.838], [5.642, 9.478, 4.005], [5.673, 2.656, 4.372]], "O": [[2.363, 7.366, 0.378], [9.564, 5.834, 5.219], [1.834, 7.698, 6.247], [0.358, 3.319, 2.174], [4.182, 7.418, 4.774], [9.635, 7.613, 7.084], [7.987, 0.894, 5.24], [7.853, 5.756, 7.27], [0.95, 8.34, 8.814], [6.095, 0.303, 8.531], [5.155, 6.265, 7.256], [9.315, 1.049, 1.836], [8.525, 10.115, 7.668], [8.217, 7.348, 0.324], [9.632, 2.531, 6.566], [10.256, 9.056, 1.265], [10.328, 1.681, 4.141], [6.301, 8.771, 1.537], [4.096, 2.134, 7.369], [3.935, 8.874, 9.049], [8.85, 8.352, 3.499], [7.981, 5.703, 2.338], [3.247, 1.699, 10.004], [2.188, 0.391, 8.157], [0.18, 0.435, 9.958], [6.344, 8.284, 9.199], [6.276, 5.626, 0.245], [3.126, 9.788, 5.207], [1.313, 4.756, 10.052], [3.774, 9.291, 1.85], [6.421, 5.297, 5.059], [1.501, 1.062, 1.833], [5.914, 3.595, 1.818], [8.345, 3.435, 4.427], [3.879, 4.836, 0.435], [4.957, 6.136, 2.452], [0.186, 6.756, 2.086], [1.633, 2.889, 8.208], [8.318, 1.839, 9.038], [8.84, 4.935, 10.252], [3.6, 2.903, 2.662], [6.866, 3.217, 6.621], [7.02, 7.63, 5.695], [1.981, 5.565, 3.947], [5.435, 0.989, 2.108], [5.184, 9.322, 6.695], [2.617, 5.371, 7.88]], "Si": [[7.843, 5.763, 0.732], [5.205, 4.967, 1.344], [1.342, 4.506, 8.449], [4.544, 8.959, 5.15], [0.211, 1.73, 2.52], [7.731, 0.366, 8.886], [2.946, 1.791, 8.407], [9.07, 2.092, 5.112], [9.462, 6.021, 6.774], [0.664, 8.36, 7.25], [5.133, 2.48, 2.779], [5.195, 9.844, 2.398], [9.552, 10.423, 0.641], [1.635, 9.107, 5.139], [6.802, 3.676, 5.035], [7.183, 8.601, 0.16], [6.525, 6.277, 6.429], [5.307, 9.279, 8.353], [10.285, 8.255, 2.737]], "Y": [[3.102, 5.816, 5.727], [6.699, 7.224, 3.471], [3.843, 6.524, 9.366], [0.254, 6.724, 10.266], [2.813, 7.193, 2.553], [8.394, 3.777, 8.281], [10.203, 5.031, 3.39], [2.293, 9.911, 10.41], [5.68, 1.339, 6.172], [8.573, 9.26, 5.595], [2.344, 3.106, 1.013], [0.096, 0.945, 7.808]]}}, "run_times": ["a learned potential's quench at 7 K/ps in LAMMPS, 4 melts to a run, 4 runs (400 atoms): 3,274 to 4,232 s each on 4 vCPUs (AMD EPYC, Intel Xeon).", "a learned potential's quench of 6 small cells in LAMMPS (79 atoms): 232 s on 4 vCPUs (AMD EPYC).", "r²SCAN relaxation, 6 runs (79 to 84 atoms): 33 to 52 s each on 16 vCPUs (AMD EPYC, Intel Xeon).", "r²SCAN single point, 6 runs (79 to 84 atoms): 5 to 11 s each on 16 vCPUs (AMD EPYC, Intel Xeon).", "HSE06 single point, 6 runs (79 to 84 atoms): 12 to 24 s each on 16 vCPUs (AMD EPYC, Intel Xeon)."]}